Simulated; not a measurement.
{"property": "energy of slip along a plane", "host": "Rh", "host_structure": "fcc", "slip": "slip by 1/6[1 1 -2] on (1 1 1)", "condition": "+3% of normal strain", "series": ["The slip by 1/6[1 1 -2] on (1 1 1) in fcc Rh, by normal strain"], "definition": "It's the generalised stacking-fault energy: the excess over the perfect crystal, for each unit of area, as the crystal above a plane slips on that below. Its highest value is the unstable fault energy, and isn't a dislocation's Peierls barrier. On the straight path the atoms and the cell relax only along the normal. No atom relaxes along the vector, and the plane keeps its smallest cell, so a lower route may exist. The strain lies along the normal, with the plane's lattice held. Every functional's energy is at r²SCAN's constant normal stress, and counts the work done against that, which is most of the strain's effect, so their agreement on it says little.", "method": "r²SCAN, with plane waves and PAW, in a leaning periodic cell of 10 atoms with no vacuum, and one slip plane in its 23 Å. The learned potential PET-MAD mapped 77 shifts, up to 0.5 Å to either side of the straight path, in the unstrained neutral crystal. It found no route over 4% lower, and r²SCAN's top fell by under 2% when it was shaken and freed sideways. The plane waves faded out smoothly about a cutoff of 450 eV, with Gaussian smearing of 0.2 eV, and energies are taken to zero width. It was relaxed on 17×17×2 (generalised) k-points, and its energy is on 32×32×4 (generalised). The DFT code's search for lower electronic states ran on each final structure, and included magnetic ones. PBEsol, RPBE and LDA repeated the highest points and the end as single points on r²SCAN's structures, at 360, 360 and 360 eV. The structures were scaled by 0.995 for PBEsol, 1.014 for RPBE and 0.988 for LDA, which brings the pure host to that functional's own volume. There is no spin–orbit coupling, and no vibration or temperature. Neighbours are listed out to 3.28 Å, or to 1.22 times the nearest one's distance if that is more.", "known_errors": "The energy of slip hasn't been checked against measurements. Cells half as long again moved six curves' tops by 0.3% on average. A search on a wider grid, with about four times the points, found no lower unbroken path for any of 20 curves drawn at random. The effect of strain or of carriers hasn't been checked against measurements.", "geometry_r2SCAN": {"vector_in_the_printed_cells_ang": [1.344, 0.776, 0.0], "its_length_ang": 1.552, "gap_between_the_atomic_planes_ang": 2.26}, "straight_path": {"highest_energy_mJ_per_m2": {"r2SCAN": 400, "PBEsol": 431, "RPBE": 336, "LDA": 457}, "agreement": "The methods agree on the sign. They span 121, or 30% of their mean size.", "its_share_of_the_vector": 0.57, "steepest_slope_r2SCAN_GPa": 7.31, "curve_r2SCAN": {"share_of_the_vector": [0.1, 0.2, 0.3, 0.4, 0.5, 0.57, 0.6, 0.7, 0.8, 0.9, 1.0], "energy_mJ_per_m2": [45.8, 149, 258, 342, 390, 400, 398, 371, 317, 257, 229], "restoring_stress_GPa": [5.26, 7.18, 6.35, 4.22, 1.73, -0.02, -0.75, -2.9, -4.11, -3.35, 0.0], "expansion_along_the_normal_ang": [0.01, 0.03, 0.05, 0.07, 0.08, 0.08, 0.08, 0.07, 0.05, 0.03, 0.02], "shortest_distance_across_the_plane_ang": ["Rh–Rh 2.71", "Rh–Rh 2.70", "Rh–Rh 2.71", "Rh–Rh 2.71", "Rh–Rh 2.72", "Rh–Rh 2.72", "Rh–Rh 2.72", "Rh–Rh 2.72", "Rh–Rh 2.72", "Rh–Rh 2.74", "Rh–Rh 2.77"]}, "at_the_highest_point_r2SCAN": {"on_the_coarser_mesh_mJ_per_m2": 409, "nearest_inequivalent_atoms": [{"element": "Rh", "height_ang": -3.43, "neighbours_ang": "6 Rh at 2.688, 6 Rh at 2.737", "bader_charge_e": 0.01}, {"element": "Rh", "height_ang": -1.18, "neighbours_ang": "6 Rh at 2.688, 2 Rh at 2.719, 3 Rh at 2.736, 1 Rh at 3.240", "bader_charge_e": -0.01}], "cell_ang": [[2.688, 0.0, 0.0], [1.344, 2.328, 0.0], [-0.578, 1.218, 22.684]], "atoms_ang": ["Rh 1.344 0.776 1.091", "Rh 2.688 1.552 3.352", "Rh 1.344 2.328 5.612", "Rh 1.344 0.776 7.868", "Rh 2.688 1.552 10.122", "Rh 2.110 2.770 12.483", "Rh 2.110 1.218 14.737", "Rh 0.766 1.994 16.992", "Rh 2.110 2.770 19.252", "Rh 2.110 1.218 21.514"]}}, "energy_at_the_straight_path's_end_mJ_per_m2": {"r2SCAN": 229, "PBEsol": 207, "RPBE": 174, "LDA": 218}, "perfect_crystal_r2SCAN": {"space_group": "Fm-3m (225)", "unstrained_cell_to_which_the_indices_refer": {"a_ang": 3.801, "b_ang": 3.801, "c_ang": 3.801, "alpha": 90.0, "beta": 90.0, "gamma": 90.0}, "bulk_modulus_at_fixed_shape_and_sites_GPa": 281, "stress_xx_yy_zz_GPa_tension_positive": [3.9, 3.9, 14.2], "atoms": [{"element": "Rh", "neighbours_ang": "6 Rh at 2.688, 6 Rh at 2.742", "bader_charge_e": 0.0}]}, "run_times": ["r²SCAN relaxation of the perfect crystal, in the DFT code (1 atoms): 13 s on 8 vCPUs (AMD EPYC).", "a search of paths of slip on the learned potential PET-MAD (6 atoms): 23 s on 16 vCPUs (Intel Xeon).", "r²SCAN single points of the perfect crystal, in the DFT code (10 atoms): 228 s on 8 vCPUs (AMD EPYC).", "r²SCAN relaxations and single points along a slip, in the DFT code, 3 runs (10 atoms): 280 to 2,927 s each on 16 vCPUs (AMD EPYC).", "PBEsol search for the perfect crystal's volume, in the DFT code (1 atoms): 7 s on 8 vCPUs (AMD EPYC).", "PBEsol single points on r²SCAN's structures, in the DFT code (10 atoms): 127 s on 16 vCPUs (AMD EPYC).", "RPBE search for the perfect crystal's volume, in the DFT code (1 atoms): 8 s on 8 vCPUs (AMD EPYC).", "RPBE single points on r²SCAN's structures, in the DFT code (10 atoms): 141 s on 16 vCPUs (AMD EPYC).", "LDA search for the perfect crystal's volume, in the DFT code (1 atoms): 5 s on 8 vCPUs (AMD EPYC).", "LDA single points on r²SCAN's structures, in the DFT code (10 atoms): 123 s on 16 vCPUs (AMD EPYC)."]}